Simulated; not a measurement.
{"formula": "Mg2Pt8Sb", "space_group": "P4/mmm", "property": "orbital make-up of the electronic states", "method": {"name": "r²SCAN, with Löwdin's projections of the states", "program": "our DFT code", "known_error": "In our tests on 61 crystals, our DFT code and VASP agreed within 0.05 eV on a centre and 1 point on a share nine times in ten, but another choice of orbitals often changes a share by 10 to 60% of itself, and typically moves a centre by 0.1 eV, or by 0.3 for an early metal's d and 0.7 for a metal's p."}, "notes": ["Our DFT code projects the states on free atoms' orbitals, made orthogonal by Löwdin's method, and our own script averages over energy, so counts and shares are approximate.", "A shell's centre is the mean energy of the middle 80% of its filled states, over all its element's atoms, and its marks are the means around their 10% and 90% points. Its count includes its share of the bonds, so a formally empty shell has one too.", "Energies are from the Fermi level, and states are counted down to −12 eV, or −17 for Sb 5s and Sb 5p. A shell may have gaps between its marks, so its centre is a mean and needn't be a level. Weight in a distant band can pull a mark far out, and the centre too.", "Densities of states are of both spins, and are converged to about 5%, except beside narrow peaks and in dips. Those at the Fermi level are averaged over about 0.1 eV, so beside a steep edge they take in its tail.", "The rest of the states lies in shells that aren't named, such as most elements' outer s, or in no orbital, as between the atoms. Most metals' empty p shells aren't projected on, so their neighbours' counts and shares take in part of that weight.", "These states are calculated without spin–orbit coupling, which would split Pt 5d and Sb 5p."], "structure": {"cell": {"a": 3.938, "c": 11.566}, "sites": [["Mg", "2g", 0, 0, 0.3291], ["Pt", "2e", 0, 0.5, 0.5], ["Pt", "2h", 0.5, 0.5, 0.3314], ["Pt", "4i", 0, 0.5, 0.1602], ["Sb", "1c", 0.5, 0.5, 0]], "relaxed_in": "r²SCAN", "starting_structure": "a guess, made by putting other elements into another crystal's structure, and relaxing or resizing it with learned potentials"}, "values": {"filled_shells": {"Pt 5d": {"electrons_per_atom": 9.1, "centre_eV": -3.23, "lower_mark_eV": -5.5, "upper_mark_eV": -1.1}, "Sb 5s": {"electrons_per_atom": 1.6, "centre_eV": -10.32, "lower_mark_eV": -11.8, "upper_mark_eV": -3.2}, "Sb 5p": {"electrons_per_atom": 3.3, "centre_eV": -4.52, "lower_mark_eV": -7.1, "upper_mark_eV": -0.9}}, "states_at_the_fermi_level_per_eV_per_atom": 0.72, "mean_states_per_eV_per_atom_in_ranges_from_the_fermi_level": {"−1.5 to 0 eV": 0.88, "−0.3 to 0 eV": 0.67, "0 to 0.3 eV": 0.57, "0 to 1.5 eV": 0.31}, "shares_at_the_fermi_level_percent": {"Pt 5d": 79, "Sb 5p": 4, "the rest": 17}, "states_at_the_fermi_level_per_eV_per_atom_of_its_element": {"Pt 5d": 0.78, "Sb 5s": 0.033, "Sb 5p": 0.29}}, "ground_state": {"method": "r²SCAN", "program": "our DFT code", "energy_above_hull_meV_per_atom": 4, "magnetic_order": "none"}, "notes_on_the_results": {"notes": ["Within 1.5 eV of the Fermi level the density of states, per eV and atom and averaged over about 0.1 eV, is highest (1.69) at −1.45 eV. Within 1.5 eV of the Fermi level it is lowest (0.14) at +0.80 eV."]}, "run_times": {"this_property": ["Our DFT code, r²SCAN single point with density of states (11 atoms, 243 k-points, 1,734-point k-mesh for the density of states): 20 s on 16 vCPUs (AMD EPYC)."]}}